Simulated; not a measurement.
{"material": "amorphous Si₄₂Y₃₀Al₂₈ oxynitride with 11% N", "family": "silicate, aluminate and oxynitride glasses", "design": {"Al": 28, "Mg": 0, "Sr": 0, "La": 0, "Y": 30, "Sc": 0, "Ta": 0, "Ti": 0, "nitrogen": 11}, "nominal_atomic_percent": {"Si": 16.02, "Y": 11.45, "Al": 10.68, "O": 55.04, "N": 6.8}, "method": "One small cell of this glass, which a learned potential quenched from the melt. r²SCAN in the DFT code relaxed the atoms without spin, in a cell whose volume the potential had set, and HSE06 was run on the result. A gap lies between a cell's highest filled and lowest empty levels at Γ, so tail and defect states count. The formation energy is from the elements' crystals and O₂ and N₂ molecules, with no correction. The quench is many orders of magnitude faster than any real melt's, and the glass has no hydrogen or pores, so a deposited film may be denser or lighter. This composition may crystallise, unmix or lose nitrogen when it is really melted.", "check_against_measurements": "None of these values has been checked against measurements.", "atoms_in_the_cell": {"Al": 8, "N": 5, "O": 44, "Si": 13, "Y": 9}, "shows_crystalline_order": false, "formation_energy_ev_per_atom": -3.032, "r2scan_gap_ev": 4.308, "hse06_gap_ev": 5.245, "relaxation": {"converged": true, "steps": 7, "energy_change_ev": -0.149, "largest_force_left_ev_per_angstrom": 0.057}, "structure_from_the_learned_potential": {"cubic_cell_side_angstrom": 10.086, "positions_angstrom": {"Al": [[9.997, 0.242, 9.9], [5.917, 3.528, 8.011], [0.163, 7.309, 2.86], [7.078, 4.258, 1.055], [2.693, 5.926, 4.086], [4.912, 8.07, 7.949], [1.455, 5.221, 1.316], [8.873, 4.587, 8.288]], "N": [[5.71, 5.732, 1.501], [9.789, 1.537, 3.331], [5.763, 3.247, 2.421], [3.626, 7.562, 4.053], [6.181, 3.143, 9.872]], "O": [[4.676, 1.939, 4.442], [1.089, 1.534, 0.06], [9.422, 2.964, 8.818], [3.633, 2.193, 1.035], [2.027, 5.175, 5.537], [0.852, 9.148, 7.077], [7.633, 7.111, 5.883], [5.0, 7.461, 6.325], [6.362, 8.201, 3.986], [1.076, 8.643, 3.698], [7.907, 7.817, 0.302], [1.119, 3.609, 2.227], [8.45, 3.749, 2.136], [9.881, 4.483, 6.728], [1.261, 9.094, 9.687], [7.075, 3.105, 4.801], [1.205, 4.382, 9.802], [3.028, 9.995, 2.545], [7.319, 4.423, 7.445], [4.391, 4.005, 7.302], [3.602, 4.587, 3.292], [5.607, 0.678, 0.75], [6.369, 8.997, 8.292], [2.048, 2.802, 8.019], [2.675, 0.089, 5.022], [8.634, 0.493, 1.008], [8.868, 6.823, 3.835], [8.634, 9.305, 5.471], [1.463, 6.129, 2.9], [8.508, 9.041, 2.975], [7.001, 0.97, 3.141], [3.062, 5.785, 0.623], [8.953, 0.139, 8.514], [0.007, 6.573, 1.125], [4.508, 8.147, 0.911], [1.613, 2.591, 5.319], [2.071, 7.028, 8.045], [3.447, 9.222, 8.258], [9.833, 4.095, 4.326], [9.311, 6.488, 8.508], [5.697, 1.799, 7.523], [5.684, 5.711, 4.259], [4.764, 6.576, 8.97], [8.165, 5.11, 10.031]], "Si": [[0.914, 2.863, 9.201], [8.01, 8.092, 4.532], [5.167, 7.287, 4.752], [1.858, 8.586, 8.184], [5.15, 4.875, 2.869], [2.709, 9.019, 3.84], [5.251, 2.332, 0.951], [4.522, 6.538, 0.523], [6.171, 2.253, 3.825], [0.856, 4.042, 5.572], [9.749, 3.204, 2.907], [8.573, 0.602, 2.662], [8.876, 6.581, 0.014]], "Y": [[8.424, 8.34, 7.548], [2.855, 5.13, 8.315], [2.773, 2.214, 3.154], [6.515, 8.757, 1.667], [7.92, 4.981, 5.322], [3.715, 1.993, 6.567], [0.474, 0.294, 5.289], [7.005, 0.931, 8.991], [3.266, 10.066, 0.414]]}}, "structure_relaxed_by_dft": {"cubic_cell_side_angstrom": 10.086, "positions_angstrom": {"Al": [[9.995, 0.232, 9.871], [5.925, 3.569, 8.027], [0.133, 7.275, 2.865], [7.075, 4.253, 1.069], [2.688, 5.922, 4.084], [4.923, 8.063, 7.946], [1.48, 5.207, 1.34], [8.907, 4.589, 8.296]], "N": [[5.691, 5.728, 1.498], [9.821, 1.523, 3.33], [5.792, 3.271, 2.431], [3.614, 7.564, 4.026], [6.142, 3.178, 9.877]], "O": [[4.675, 1.902, 4.386], [1.12, 1.502, 0.036], [9.477, 2.966, 8.809], [3.632, 2.204, 1.09], [2.028, 5.179, 5.527], [0.929, 9.225, 7.082], [7.617, 7.101, 5.887], [4.972, 7.488, 6.305], [6.359, 8.206, 3.983], [1.048, 8.594, 3.702], [7.898, 7.802, 0.311], [1.125, 3.577, 2.231], [8.455, 3.709, 2.127], [9.887, 4.494, 6.721], [1.245, 9.068, 9.685], [7.062, 3.059, 4.844], [1.253, 4.363, 9.838], [2.945, 9.94, 2.475], [7.346, 4.432, 7.466], [4.424, 4.076, 7.28], [3.585, 4.586, 3.272], [5.608, 0.711, 0.747], [6.37, 9.008, 8.281], [2.122, 2.797, 8.061], [2.62, 0.138, 4.91], [8.639, 0.484, 1.0], [8.827, 6.803, 3.824], [8.647, 9.279, 5.474], [1.432, 6.095, 2.921], [8.516, 9.04, 2.982], [7.027, 0.983, 3.115], [3.062, 5.841, 0.644], [8.936, 0.128, 8.503], [0.009, 6.578, 1.124], [4.545, 8.177, 0.901], [1.596, 2.605, 5.345], [2.03, 7.006, 8.007], [3.458, 9.165, 8.308], [9.82, 4.105, 4.316], [9.31, 6.48, 8.534], [5.693, 1.842, 7.516], [5.663, 5.701, 4.264], [4.769, 6.571, 8.977], [8.174, 5.092, 10.051]], "Si": [[0.961, 2.86, 9.214], [8.002, 8.076, 4.541], [5.159, 7.288, 4.737], [1.869, 8.562, 8.196], [5.131, 4.874, 2.862], [2.658, 8.996, 3.803], [5.246, 2.36, 0.97], [4.53, 6.572, 0.531], [6.179, 2.254, 3.815], [0.848, 4.068, 5.558], [9.755, 3.194, 2.91], [8.602, 0.592, 2.656], [8.867, 6.564, 0.031]], "Y": [[8.417, 8.309, 7.546], [2.877, 5.155, 8.381], [2.698, 2.098, 3.176], [6.534, 8.802, 1.667], [7.905, 4.964, 5.341], [3.75, 2.124, 6.544], [0.455, 0.332, 5.343], [7.0, 0.941, 8.973], [3.258, 0.011, 0.375]]}}, "run_times": ["a learned potential's quench at 7 K/ps in LAMMPS, 4 melts to a run, 4 runs (401 atoms): 3,252 to 3,910 s each on 4 vCPUs (AMD EPYC, Intel Xeon).", "a learned potential's quench of 6 small cells in LAMMPS (79 atoms): 222 s on 4 vCPUs (AMD EPYC).", "r²SCAN relaxation, 6 runs (76 to 81 atoms): 20 to 32 s each on 16 vCPUs (AMD EPYC, Intel Xeon).", "r²SCAN single point, 6 runs (76 to 81 atoms): 5 to 27 s each on 16 vCPUs (AMD EPYC, Intel Xeon).", "HSE06 single point, 6 runs (76 to 81 atoms): 13 to 36 s each on 16 vCPUs (AMD EPYC, Intel Xeon)."]}